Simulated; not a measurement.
{"formula": "Y2Rh5Zn5", "space_group": "Pmmm", "property": "Bader charges", "method": {"name": "r²SCAN, with Bader's analysis of the density", "program": "our DFT code", "known_error": "In our tests on over 100 crystals, our DFT code's and VASP's mean charges of an element differed by 0.01 e in the median, and by about 0.3 e at most, in perchlorates, where our DFT code's match a calculation with all the electrons."}, "notes": ["Sites are numbered by element in the order of the structure's list, and are given only where an element's atoms differ by 0.05 e or more.", "A Bader charge is not an oxidation state: in a salt it's usually smaller, and in an alloy it also counts how the atoms share the space.", "Our own script averages the atoms' charges, and gives any maximum of the density on a bond between two like atoms of a non-metal or metalloid to those atoms.", "Electrons between the atoms, as in an electride, count as an atom's unless the density has a maximum there."], "structure": {"cell": {"a": 3.954, "b": 5.537, "c": 9.03}, "sites": [["Y", "1a", 0, 0, 0], ["Y", "1g", 0, 0.5, 0.5], ["Rh", "1d", 0.5, 0, 0.5], ["Rh", "4v", 0.5, 0.2469, 0.2409], ["Zn", "1f", 0.5, 0.5, 0], ["Zn", "2q", 0, 0, 0.331], ["Zn", "2r", 0, 0.5, 0.1716]], "relaxed_in": "r²SCAN", "starting_structure": "a guess, made by putting other elements into a known structure and scaling its cell"}, "values": {"mean_charges_e": {"Y": 1.81, "Rh": -0.8, "Zn": 0.08}, "charges_of_unlike_sites_e": {"Rh1": -0.71, "Rh2": -0.82, "Zn1": 0.04, "Zn2": 0.15, "Zn3": 0.03}, "mean_basin_volumes_Å3": {"Y": 15.9, "Rh": 20.0, "Zn": 13.2}}, "ground_state": {"method": "r²SCAN", "program": "our DFT code", "energy_above_hull_meV_per_atom": 38, "magnetic_order": "none"}, "run_times": {"this_property": ["Our DFT code, r²SCAN single point with Bader charges (12 atoms, 432 k-points): 99 s on 4 vCPUs (Intel Xeon)."]}}